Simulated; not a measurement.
{"formula": "K2GdIrO6", "space_group": "Fm-3m", "property": "orbital make-up of the electronic states", "method": {"name": "r²SCAN, with Löwdin's projections of the states", "program": "our DFT code", "known_error": "In our tests on 61 crystals, our DFT code and VASP agreed within 0.05 eV on a centre and 1 point on a share nine times in ten, but another choice of orbitals often changes a share by 10 to 60% of itself, and typically moves a centre by 0.1 eV, or by 0.3 for an early metal's d and 0.7 for a metal's p."}, "notes": ["Our DFT code projects the states on free atoms' orbitals, made orthogonal by Löwdin's method, and our own script averages over energy, so counts and shares are approximate.", "A shell's centre is the mean energy of the middle 80% of its filled states, over all its element's atoms, and its marks are the means around their 10% and 90% points. Its count includes its share of the bonds, so a formally empty shell has one too.", "What a shell has below the lowest energy that is counted, as in the 2s bands of N, O and F, is left out, so its count can be short.", "r²SCAN puts Gd's filled 4f states about 3 eV too high, and its empty ones too low.", "Energies are from the Fermi level, and states are counted down to −12 eV, or −17 for K 3p. A shell may have gaps between its marks, so its centre is a mean and needn't be a level. Weight in a distant band can pull a mark far out, and the centre too.", "Densities of states are of both spins, and are converged to about 5%, except beside narrow peaks and in dips. Those at the Fermi level are averaged over about 0.1 eV, so beside a steep edge they take in its tail.", "The empty d shell of K isn't projected on, though those of Ca, Sr and Ba are. So the other atoms' figures take in part of that weight, and can read up to about a fifth higher than they would beside one of those three.", "The rest of the states lies in shells that aren't named, such as most elements' outer s, or in no orbital, as between the atoms. Most metals' empty p shells aren't projected on, so their neighbours' counts and shares take in part of that weight.", "The d shell of Gd is wide enough to take in part of the neighbours' states, so its weight in the filled states and at the Fermi level can be too high.", "These states are calculated without spin–orbit coupling, which would split Gd 4f and Ir 5d.", "The remaining notes are on the crystal's structure and ground state.", "Without a U, r²SCAN can turn an insulating oxide or halide with moments into a metal.", "The magnetic orders were compared without spin–orbit coupling, which is strong on Ir, and can change which is lowest.", "r²SCAN can give a metal moments that are too large, or that the real one lacks, and can choose the wrong order."], "caution": "The crystal's structure or ground state is in some doubt; see the notes after the results.", "values": {"filled_shells": {"K 3p": {"electrons_per_atom": 6.0, "centre_eV": -12.19, "lower_mark_eV": -12.3, "upper_mark_eV": -12.1}, "Gd 5d": {"electrons_per_atom": 1.3, "centre_eV": -3.07, "lower_mark_eV": -6.4, "upper_mark_eV": -1.2}, "Gd 4f": {"electrons_per_atom": 7.1, "centre_eV": -2.77, "lower_mark_eV": -3.2, "upper_mark_eV": -2.1}, "Ir 5d": {"electrons_per_atom": 5.8, "centre_eV": -5.81, "lower_mark_eV": -6.7, "upper_mark_eV": -1.6}, "O 2p": {"electrons_per_atom": 4.8, "centre_eV": -2.65, "lower_mark_eV": -6.0, "upper_mark_eV": -0.9}}, "states_at_the_fermi_level_per_eV_per_atom": 0.45, "mean_states_per_eV_per_atom_in_ranges_from_the_fermi_level": {"−1.5 to 0 eV": 0.6, "−0.3 to 0 eV": 0.41, "0 to 0.3 eV": 0.4, "0 to 1.5 eV": 0.27}, "shares_at_the_fermi_level_percent": {"O 2p": 59, "Ir 5d": 35, "Gd 5d": 2, "Gd 4f": 1, "the rest": 3}, "states_at_the_fermi_level_per_eV_per_atom_of_its_element": {"Gd 5d": 0.088, "Gd 4f": 0.041, "Ir 5d": 1.57, "O 2p": 0.45}}, "structure": {"cell": {"a": 8.302}, "sites": [["K", "8c", 0.25, 0.25, 0.25], ["Gd", "4a", 0, 0, 0], ["Ir", "4b", 0.5, 0.5, 0.5], ["O", "24e", 0.2721, 0, 0]], "relaxed_in": "r²SCAN", "starting_structure": "a guess, made by putting other elements into another crystal's structure, and relaxing or resizing it with learned potentials"}, "ground_state": {"method": "r²SCAN", "program": "our DFT code", "energy_above_hull_meV_per_atom": 0, "magnetic_order": "ferrimagnetic", "kind_of_order_is_decided_in_this_method": false}, "notes_on_the_results": {"notes": ["Within 1.5 eV of the Fermi level the density of states, per eV and atom and averaged over about 0.1 eV, is highest (1.09) at −1.40 eV. It stays above half of that from −2.98 to −0.63 eV, which reaches beyond those 1.5 eV. Within 1.5 eV of the Fermi level it is lowest (0.000) at the upper end of that range.", "The remaining notes are on the crystal's structure and ground state.", "The magnetic order is undecided, since the lowest states are too close to rank with confidence."]}, "run_times": {"this_property": ["Our DFT code, r²SCAN single point with density of states (10 atoms, 8×8×8 k-mesh, 14×14×14 k-mesh for the density of states, spin-polarised): 18 s on 16 vCPUs (AMD EPYC)."]}}